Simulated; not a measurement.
{"series": "Ordered monolayers: R = octyl; bare α-Al₂O₃(0001); 3.41 molecules per nm²", "what_changes": "the head", "about": "These values are gathered from the members' own records, and the series may have further members that aren't given here. A pair of members is compared in the methods that have both. The methods disagree on it if two put it in opposite orders, each by more than any stated margin, and it's otherwise too close to tell if one is within that margin. Signs are counted likewise. A percentage is null where the mean size is within the margin. Agreement between methods doesn't show that they're right.", "quantities": [{"quantity": "the energy of the equation, per molecule, in eV", "methods_and_checks": ["Plane-wave PAW DFT in VASP 6.6.1, at 0 K with no vibrations. rev-vdW-DF2 relaxed the structures, and r²SCAN+rVV10, optB88-vdW and BEEF-vdW are single points on those. These calculations missed our marks against measured monolayers, as their changes of work function are off by 69 to 87%, mostly too negative, and their energies are unchecked. A second, harder search of 55 random layers found a packing over 0.1 eV lower for 3 of them, by up to 0.3 eV (16%). It moved their changes of work function, which depend strongly on the packing, by about 0.14 eV (12%) on average, and by up to 1.6 eV."], "members": [{"member": "R–COOH → RCOO* + H*", "rev-vdW-DF2": -2.86, "r²SCAN+rVV10": -2.94, "optB88-vdW": -3.26, "BEEF-vdW": -2.69}, {"member": "R–NH₂ → RNH₂*", "rev-vdW-DF2": -2.31, "r²SCAN+rVV10": -2.42, "optB88-vdW": -2.63, "BEEF-vdW": -1.98}, {"member": "R–OH → RO* + H*", "note": "Protons moved as it relaxed. In each cell the molecules have given 1 to the face, where by the equation they give 2. The values are of the relaxed structure. ", "rev-vdW-DF2": -2.28, "r²SCAN+rVV10": -2.41, "optB88-vdW": -2.61, "BEEF-vdW": -2.02}, {"member": "R–PO(OH)₂ → RPO₃H* + H*", "note": "Protons moved as it relaxed. In each cell the molecules have given 3 to the face, where by the equation they give 2. The values are of the relaxed structure. One of the face's Al has moved by 1.9 Å under the layer, and the values include that change of the face.", "rev-vdW-DF2": -4.23, "r²SCAN+rVV10": -4.42, "optB88-vdW": -4.64, "BEEF-vdW": -3.85}, {"member": "R–SH → RS* + H*", "rev-vdW-DF2": -2.0, "r²SCAN+rVV10": -2.09, "optB88-vdW": -2.33, "BEEF-vdW": -1.73}, {"member": "R–SO₃H → RSO₃* + H*", "rev-vdW-DF2": -3.48, "r²SCAN+rVV10": -3.62, "optB88-vdW": -3.92, "BEEF-vdW": -3.28}], "agreement": {"margin": 0.1, "all methods": {"on_each_member's_sign": {"agree": 6, "disagree": 0}, "on_each_pair's_order": {"agree": 14, "disagree": 0, "too_close_to_tell": 1}}, "r²SCAN+rVV10 against rev-vdW-DF2": {"on_each_member's_sign": {"agree": 6, "disagree": 0}, "on_each_pair's_order": {"agree": 14, "disagree": 0, "too_close_to_tell": 1}, "mean_difference": -0.123, "mean_absolute_difference_as_percent_of_the_mean_size": 4.3, "mean_absolute_difference_in_changes_between_members_as_percent_of_their_mean_size": 4.7}, "optB88-vdW against rev-vdW-DF2": {"on_each_member's_sign": {"agree": 6, "disagree": 0}, "on_each_pair's_order": {"agree": 14, "disagree": 0, "too_close_to_tell": 1}, "mean_difference": -0.372, "mean_absolute_difference_as_percent_of_the_mean_size": 13.0, "mean_absolute_difference_in_changes_between_members_as_percent_of_their_mean_size": 5.9}, "BEEF-vdW against rev-vdW-DF2": {"on_each_member's_sign": {"agree": 6, "disagree": 0}, "on_each_pair's_order": {"agree": 14, "disagree": 0, "too_close_to_tell": 1}, "mean_difference": 0.268, "mean_absolute_difference_as_percent_of_the_mean_size": 9.4, "mean_absolute_difference_in_changes_between_members_as_percent_of_their_mean_size": 9.5}}}, {"quantity": "the change of work function, in eV", "methods_and_checks": ["Plane-wave PAW DFT in VASP 6.6.1, at 0 K with no vibrations. rev-vdW-DF2 relaxed the structures, and r²SCAN+rVV10, optB88-vdW and BEEF-vdW are single points on those. These calculations missed our marks against measured monolayers, as their changes of work function are off by 69 to 87%, mostly too negative, and their energies are unchecked. A second, harder search of 55 random layers found a packing over 0.1 eV lower for 3 of them, by up to 0.3 eV (16%). It moved their changes of work function, which depend strongly on the packing, by about 0.14 eV (12%) on average, and by up to 1.6 eV."], "members": [{"member": "R–COOH → RCOO* + H*", "rev-vdW-DF2": -0.78, "r²SCAN+rVV10": -0.75, "optB88-vdW": -0.78, "BEEF-vdW": -0.7}, {"member": "R–NH₂ → RNH₂*", "rev-vdW-DF2": -2.17, "r²SCAN+rVV10": -2.16, "optB88-vdW": -2.18, "BEEF-vdW": -2.18}, {"member": "R–OH → RO* + H*", "note": "Protons moved as it relaxed. In each cell the molecules have given 1 to the face, where by the equation they give 2. The values are of the relaxed structure. ", "rev-vdW-DF2": -0.41, "r²SCAN+rVV10": -0.35, "optB88-vdW": -0.41, "BEEF-vdW": -0.37}, {"member": "R–PO(OH)₂ → RPO₃H* + H*", "note": "Protons moved as it relaxed. In each cell the molecules have given 3 to the face, where by the equation they give 2. The values are of the relaxed structure. One of the face's Al has moved by 1.9 Å under the layer, and the values include that change of the face.", "rev-vdW-DF2": -0.62, "r²SCAN+rVV10": -0.54, "optB88-vdW": -0.61, "BEEF-vdW": -0.52}, {"member": "R–SH → RS* + H*", "rev-vdW-DF2": 0.98, "r²SCAN+rVV10": 1.11, "optB88-vdW": 1.0, "BEEF-vdW": 1.08}, {"member": "R–SO₃H → RSO₃* + H*", "rev-vdW-DF2": -0.08, "r²SCAN+rVV10": 0.0, "optB88-vdW": -0.07, "BEEF-vdW": -0.01}], "agreement": {"margin": 0.3, "all methods": {"on_each_member's_sign": {"agree": 5, "disagree": 0, "too_close_to_tell": 1}, "on_each_pair's_order": {"agree": 13, "disagree": 0, "too_close_to_tell": 2}}, "r²SCAN+rVV10 against rev-vdW-DF2": {"on_each_member's_sign": {"agree": 5, "disagree": 0, "too_close_to_tell": 1}, "on_each_pair's_order": {"agree": 13, "disagree": 0, "too_close_to_tell": 2}, "mean_difference": 0.065, "mean_absolute_difference_as_percent_of_the_mean_size": 7.7, "mean_absolute_difference_in_changes_between_members_as_percent_of_their_mean_size": 4.3}, "optB88-vdW against rev-vdW-DF2": {"on_each_member's_sign": {"agree": 5, "disagree": 0, "too_close_to_tell": 1}, "on_each_pair's_order": {"agree": 13, "disagree": 0, "too_close_to_tell": 2}, "mean_difference": 0.005, "mean_absolute_difference_as_percent_of_the_mean_size": 1.0, "mean_absolute_difference_in_changes_between_members_as_percent_of_their_mean_size": 1.1}, "BEEF-vdW against rev-vdW-DF2": {"on_each_member's_sign": {"agree": 5, "disagree": 0, "too_close_to_tell": 1}, "on_each_pair's_order": {"agree": 13, "disagree": 0, "too_close_to_tell": 2}, "mean_difference": 0.0633, "mean_absolute_difference_as_percent_of_the_mean_size": 7.9, "mean_absolute_difference_in_changes_between_members_as_percent_of_their_mean_size": 4.1}}}]}